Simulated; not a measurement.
{"reaction": "ScCp3 + HCl → ScCp2Cl + CpH", "what": "Protolysis in the gas: the Cl of HCl takes the place of Cp on Sc, and that leaves with its H.", "abbreviations": {"CpH": "cyclopentadiene, C5H6", "Cp": "cyclopentadienyl, C5H5"}, "about": "One reaction of two uncharged molecules in the gas. The first is a precursor for atomic layer or chemical vapour deposition, a fragment of one or the product of its earlier exchanges, and the other a co-reactant, etchant, by-product or radical that it may meet. Such reactions run where doses overlap, and are only analogues of those on a surface. The reaction was listed by rule, so the same pair may react faster in another way, and its molecules may never have been made. Each is taken as a monomer, though some, such as BH3 and many of Al's, dimerise. Formulas show which atoms are joined, and no multiple bonds.", "method": {"program": "PySCF 2.15.1, in Gaussian basis sets with density fitting. Elements beyond Kr have scalar-relativistic core potentials, and lighter ones no relativity.", "search": "The learned potential OrbMol-v2 searched each molecule's shapes, conformers and spins. It sought the path from random guesses with the bonds half made, and by drawing the free molecules together, and followed each saddle down on both sides. Isomers of one complex are taken to interconvert freely.", "structures": "The lowest few forms of each molecule and the lowest path's saddles were relaxed in ωB97X-D3(BJ), in def2-TZVP with def2-SVP on C and H. So were that path's intermediates, and the reactants' complex and the deepest one where the potential binds them by over 34 kJ/mol, in one whole spin. That functional also gave the harmonic vibrations (by finite differences), the dipoles, the Mayer bond orders and the Hirshfeld charges, whose free atoms are spherical, spin-restricted Hartree–Fock ones.", "energies": "Single points on those structures in def2-TZVPD, with no counterpoise correction. ωB97M-V is the main method, and each molecule has the spin that is lowest in it. Open shells are unrestricted, and so is a singlet saddle, pair's complex or molecule with a partly filled d shell, where ωB97X-D3(BJ) finds that lower. Those states were tested for stability only in that functional, from which the others start. The d⁰ molecules of Cr, Ru and Os were tested too, unless a doubt says otherwise, but are taken as open shells only where all four functionals prefer that by 8 kJ/mol or more, since exact exchange favours it. Other singlet molecules are restricted and untested. r²SCAN has no exact exchange, and usually puts barriers too low. Spin–orbit coupling is left out, but for the levels of free O, OH and halogen atoms, which are from separate first-order PBE0 runs in our DFT code.", "thermal_terms": "Ideal gases at 1 bar, of rigid rotors with unscaled harmonic vibrations, each in one conformer. The entropy of modes under about 100 cm⁻¹ is damped by Grimme's formula. All the methods share these terms."}, "known_errors": ["Against measurements on small molecules, ωB97M-V missed three of our five marks. Its reaction enthalpies are off by 7 kJ/mol on average (8%) in 27 cases with no transition metal, which passed, and by 20 (24%) in 14 with one, which missed. Its 16 rates of abstraction are off threefold on average, which passed. Its 12 other rates are off twentyfold, and their changes between like cases by 106%, which missed. The worst are its only two of transition metals: Ti(NMe2)4 with NH3 is ten million times too slow, for no known reason, and Fe(CO)4 with H2, which changes spin, 20,000 times too fast. Its 20 activation energies are off by 7 kJ/mol (42%), which missed. In that order CCSD(T), which lacks that Ti case, is off by 6%, 16%, elevenfold, eightfold and 21%. Four more cases have no calculated rate. Nearly all the rates are of silanes and germanes, and none is of Mo, W, Ru, Rh or Ir, nor of an exchange between centres, a silylation, an addition to an oxo or a transfer of O.", "In 47 random cases with a rate, most of them small, a separate search from other random starts gave one over ten times higher in 1 (2%), by 300,000 times, and over ten times lower in 2.", "DFT refines only the potential's lowest saddle for a stage, unless that fails. "], "molecules": {"ScCp3": {"spin": "singlet", "reacting_bonds": ["Sc–C 2.51 Å, order 0.34; summed over that group's 5 donor atoms, 1.66"], "charges_e": ["Sc +0.43"], "dipole_D": 0.01, "symmetry_number": 3}, "HCl": {"spin": "singlet", "reacting_bonds": ["H–Cl 1.28 Å, order 0.99"], "dipole_D": 1.26, "symmetry_number": 1}, "ScCp2Cl": {"spin": "singlet", "reacting_bonds": ["Sc–Cl 2.37 Å, order 1.00"], "charges_e": ["Sc +0.44"], "dipole_D": 3.62, "symmetry_number": 1}, "CpH": {"spin": "singlet", "reacting_bonds": ["H–C 1.11 Å, order 0.92"], "dipole_D": 0.49, "symmetry_number": 2}}, "reaction_enthalpy_at_298_K_kJ_mol": {"ωB97M-V": -96.0, "PW6B95-D3(BJ)": -83.8, "PBE0-D3(BJ)": -98.3, "r²SCAN-D4": -96.5, "range": "14.5 kJ/mol, 15% of their mean size", "signs": "agree"}, "of_which_zero_point_kJ_mol": 7.4, "reaction_entropy_at_298_K_J_mol_K": 61.9, "ωB97M-V_reaction_free_energy_at_1_bar_kJ_mol": {"100 °C": -118.9, "200 °C": -124.5, "300 °C": -129.9, "400 °C": -135.0}, "paths": [{"whole_spin": "singlet", "tries": 312, "path": "The lowest found, which DFT didn't confirm whole, so it has no rate. A lower one may exist.", "stages": [{"no_saddle_in_DFT": "The potential has one between the reactants' complex and the products' complex. DFT converged one from it, but its descents didn't reach those minima.", "electronic_energy_of_the_potentials_saddle_over_the_free_reactants_kJ_mol": {"ωB97M-V": 5.9, "PW6B95-D3(BJ)": 0.5, "PBE0-D3(BJ)": -3.1, "r²SCAN-D4": -2.5, "range": "9.0 kJ/mol, of values near zero", "signs": "differ"}}], "lowest_complexes_found": [{"what": "the products' complex", "enthalpy_over_the_free_reactants_at_298_K_kJ_mol": {"ωB97M-V": -139.0, "PW6B95-D3(BJ)": -131.2, "PBE0-D3(BJ)": -137.7, "r²SCAN-D4": -136.8, "range": "7.8 kJ/mol, 6% of their mean size", "signs": "agree"}, "entropy_at_298_K_J_mol_K": -119.3, "parting": ["Sc–C 2.93 Å, order 0.16; summed over that group's 5 donor atoms, 0.28", "H–Cl 2.89 Å, order 0.00"], "forming": ["Sc–Cl 2.40 Å, order 0.97", "H–C 1.10 Å, order 0.90"], "charge_on_the_first_reactants_atoms_e": 0.26}]}], "run_times": ["search over shapes, conformers and spins, with the learned potential OrbMol-v2 (31 atoms): 232 s on 16 vCPUs (AMD EPYC).", "ωB97X-D3(BJ) relaxations and vibrations, and single points in four functionals, in PySCF (31 atoms): 3,483 s on 16 vCPUs (AMD EPYC).", "search over shapes, conformers and spins, with the learned potential OrbMol-v2, 3 runs (2 to 22 atoms): 10 to 123 s each on 4 vCPUs (AMD EPYC).", "ωB97X-D3(BJ) relaxations and vibrations, and single points in four functionals, in PySCF, 2 runs (2 to 11 atoms): 8 to 154 s each on 4 vCPUs (AMD EPYC).", "ωB97X-D3(BJ) relaxations and vibrations, and single points in four functionals, in PySCF (22 atoms): 3,565 s on 8 vCPUs (AMD EPYC).", "search for a reaction's path, with the learned potential OrbMol-v2, 2 runs (33 atoms): 3,564 to 6,230 s each on 16 vCPUs (AMD EPYC).", "ωB97X-D3(BJ) saddle search and vibrations, and single points in four functionals, in PySCF (33 atoms): 11,735 s on 16 vCPUs (AMD EPYC).", "ωB97X-D3(BJ) relaxation of a complex, its vibrations, and single points in four functionals, in PySCF (33 atoms): 5,946 s on 16 vCPUs (AMD EPYC)."]}